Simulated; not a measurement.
{"material": "Fm-3m PaAs(100) on P6₃/mmc InSe(0001)", "family": "metals on semiconductors and insulators", "design": {"substrate": "InSe", "film": "PaAs", "fit": 1}, "method": "One abrupt interface between two stoichiometric slabs in vacuum, at 0 K, with the film strained to the substrate. Indices are on the axes of each space group's standard setting. Each crystal was relaxed beforehand in r²SCAN+rVV10 in VASP. The learned potential PET-MAD ranked its faces and endings, and with D3 chose the arrangement, and but for magnetic metals and some other magnets set the film's thinning and inner displacements and each slab's far face, which DFT holds as they are. r²SCAN+rVV10 in our DFT code (PAW, 480 eV, dipole correction) relaxed up to 6 Å on each side of the interface, and the same atoms of each slab alone, for up to three pairs of endings. The values are those of the pair with the highest work of separation less the cost of its two cuts, which is the potential's less what the bare slabs gain in DFT. Band edges are those of the unstrained bulk crystals in HSE06, plus any spin–orbit shift from r²SCAN in VASP, lined up by the atoms' potentials in each slab's middle, and followed to the interface along any field there.", "check_against_measurements": {"summary": "The barriers were compared with published measurements on 249 pairs, whatever face was measured and with a pair's two barriers related by its measured gap, and were 0.45 eV off for electrons and 0.53 for holes (root mean square), with the largest misses on wide gaps. Their differences between two substrates under one metal beat predicting none, though for electrons only narrowly without the gaps of over 5 eV, but those between two metals on one substrate didn't: they were 0.44 eV off against 0.38, though 70% of those measured at 0.2 eV or more had the right sign. The works were compared with those of 62 pairs, mostly from liquid drops on ceramics or glass and then raised by 28% (the median by which the solid metals' calculated surface energies exceed their liquids' measured surface tensions), and were 0.76 J/m² too high on average, most of all on nitrides, SiC and diamond, and their differences were worse than predicting none (1.04 against 0.54 J/m²). The dipole is unchecked. Where two metals' barriers were calculated to differ by 0.65 eV or more, the measured difference was typically a third of that, so a ranking of metals is the calculation's, and may not hold in real contacts. The 25 electron barriers that were calculated at 0.6 eV or less, with 1.5 eV or more for holes, were 0.5 eV too low on average. About a fifth of the library was added after this comparison: most of its magnets, ordered alloys and semimetals, every crystal of over 24 atoms, and those with Pr, Nd or a noble gas. Eleven electron barriers with those metals, seven of them Cr's, were then 0.77 eV off, or 0.43 without Cr on BN, which was 2.2 eV too low. Three more were stopped unfinished.", "properties": {"electron barrier": {"bar": "missed, with an error in a change of substrate of 0.63 eV, against a bar of 0.40 and 1.31 for predicting no change", "least_change_taken_as_resolved": "0.65 eV"}, "hole barrier": {"bar": "missed, with an error in a change of substrate of 0.80 eV, against a bar of 0.40 and 1.71 for predicting no change", "least_change_taken_as_resolved": "0.8 eV"}}, "failed": {"a barrier's change between two metals on one substrate": "an error of 0.44 eV, against a bar of 0.40 and 0.38 for predicting no change", "work of separation": "an error in a change of 1.04 J/m², against a bar of 0.45 and 0.54 for predicting no change"}}, "known_limit": "Against measurements of liquid metals on crystals with a gap, this method's works of separation did worse than predicting no change. They are those of ideal, clean faces, and can be many times the measured ones, above all on diamond, SiC and nitrides.", "warnings": ["Nothing tests how far the two crystals would react in time, or whether this interface could be grown. Other faces, endings or oxygen contents can give very different values."], "caution": "Some of these results are doubtful; see the notes after them.", "substrate": {"formula": "InSe", "space_group": "P6_3/mmc", "lattice_lengths_A": [4.026, 4.026, 16.911], "face": "(0001)", "cells_in_the_ending": 1, "outer_planes_before_relaxing": "Se, In at 1.3 Å", "on_the_relaxed_bare_face": "each element's outermost atom lies at a depth of 0.0 Å for Se and 1.3 Å for In", "hse06_gap_eV": 1.12, "r2scan_rvv10_gap_without_spin_orbit_coupling_eV": 0.81, "spin_orbit_coupling_included": true, "bare_ionisation_energy_eV": 5.69, "bare_electron_affinity_eV": 4.57}, "film": {"formula": "PaAs", "space_group": "Fm-3m", "lattice_lengths_A": [5.767, 5.767, 5.767], "face": "(100)", "cells_in_the_ending": 1, "outer_planes_before_relaxing": "PaAs, PaAs at 2.9 Å", "on_the_relaxed_bare_face": "each element's outermost atom lies at a depth of 0.0 Å for As and 0.4 Å for Pa", "note": "The lattice lengths are the unstrained crystal's, and the bare levels the strained film's.", "bare_work_function_eV": 3.29}, "fit": "5 cells of PaAs(100) on 6 of InSe(0001), with [011] along [11-20], in 84.2 Å² and 112 atoms; the film is strained by +2.6% and −1.3% in the plane and +0.0% along its normal", "values": {"electron_barrier_eV": 0.04, "hole_barrier_eV": 1.08, "work_of_separation_J_per_m2": 0.59, "shortest_distance_across_A": 2.93, "interface_dipole_eV": -1.32}, "standard_errors": {"electron_barrier_eV": 0.2, "hole_barrier_eV": 0.2, "interface_dipole_eV": 0.2}, "definitions": {"electron_barrier_eV": "The substrate's conduction edge less the Fermi level.", "hole_barrier_eV": "The Fermi level less the substrate's valence edge.", "work_of_separation_J_per_m2": "The energy to part the interface into two relaxed slabs, with the film still strained.", "shortest_distance_across_A": "The shortest distance between an atom of the substrate and one of the film.", "interface_dipole_eV": "How far joining raises the film's levels against the substrate's, from where a common vacuum level puts them.", "standard_errors": "Rough allowances for tied endings, a field in a slab, charge in r²SCAN's bands or a semimetal's gap on the k-mesh. They aren't statistical, and leave out the method's own error."}, "search": ["the learned potential PET-MAD, with D3's dispersion, relaxed 32 placings, and has a work of separation of 0.76 J/m² for this one", "InSe ends, before relaxing and in one cell of its face, in Se, In at 1.3 Å", "PaAs ends, before relaxing and in one cell of its face, in PaAs, PaAs at 2.9 Å"], "other_endings": [], "bonding": "shortest distance across 2.93 Å (Pa–Se, the film's atom first); contacts within 1.17 times their covalent radii and 0.7 Å of both atoms' shortest: Pa–Se 5.9 per nm² at 2.93–3.30 Å", "structure": {"cell_A": [[4.026, 0.0, 0.0], [0.0, 20.918, 0.0], [0.0, 0.0, 48.0]], "symbols": "Se In In Se Se In In Se Se In In Se Se In In Se Se In In Se Se In In Se Se In In Se Se In In Se Se In In Se Se In In Se Se In In Se Se In In Se Se In In Se Se In In Se Se In In Se Se In In Se Se In In Se Se In In Se Pa As Pa As Pa As Pa As Pa As Pa As Pa As Pa As Pa As Pa As Pa As Pa As Pa As Pa As Pa As Pa As Pa As Pa As Pa As Pa As", "substrate_atoms": 72, "positions_from_the_learned_potential_A": [[0.01, 2.33, 7.0], [2.02, 1.17, 8.27], [2.01, 1.16, 11.07], [0.0, 2.32, 12.33], [2.01, 1.16, 15.46], [0.0, 2.32, 16.73], [0.0, 2.32, 19.52], [2.01, 1.16, 20.79], [0.0, 2.32, 23.92], [2.0, 1.16, 25.19], [1.85, 1.04, 28.08], [3.81, 2.35, 29.36], [2.02, 5.82, 7.0], [0.01, 4.66, 8.27], [0.0, 4.65, 11.07], [2.01, 5.81, 12.33], [0.0, 4.65, 15.46], [2.01, 5.81, 16.73], [2.01, 5.81, 19.52], [0.0, 4.65, 20.79], [2.01, 5.81, 23.92], [0.0, 4.65, 25.19], [0.24, 4.71, 28.06], [2.32, 6.02, 29.37], [0.01, 9.3, 7.0], [2.02, 8.14, 8.27], [2.01, 8.13, 11.07], [0.0, 9.3, 12.33], [2.01, 8.13, 15.46], [0.0, 9.3, 16.73], [0.0, 9.3, 19.52], [2.01, 8.13, 20.79], [0.0, 9.3, 23.92], [2.0, 8.14, 25.18], [2.0, 8.32, 28.02], [3.96, 9.53, 29.36], [2.02, 12.79, 7.0], [0.01, 11.63, 8.27], [0.0, 11.62, 11.07], [2.01, 12.78, 12.33], [0.0, 11.62, 15.46], [2.01, 12.78, 16.73], [2.01, 12.78, 19.52], [0.0, 11.62, 20.79], [2.01, 12.78, 23.92], [0.0, 11.62, 25.11], [0.14, 11.7, 27.85], [2.18, 12.74, 29.21], [0.01, 16.28, 7.0], [2.02, 15.11, 8.27], [2.01, 15.11, 11.07], [0.0, 16.27, 12.33], [2.01, 15.11, 15.46], [0.0, 16.27, 16.73], [0.0, 16.27, 19.52], [2.01, 15.11, 20.79], [0.0, 16.27, 23.92], [2.0, 15.11, 25.13], [1.95, 15.02, 27.89], [3.92, 15.99, 29.36], [2.02, 19.76, 7.0], [0.01, 18.6, 8.27], [0.0, 18.59, 11.07], [2.01, 19.76, 12.33], [0.0, 18.59, 15.46], [2.01, 19.76, 16.73], [2.01, 19.76, 19.52], [0.0, 18.59, 20.79], [2.01, 19.76, 23.92], [0.01, 18.59, 25.18], [0.28, 18.37, 28.02], [2.34, 19.55, 29.38], [1.11, 12.78, 40.64], [3.12, 14.86, 41.0], [3.12, 14.91, 38.01], [1.1, 12.82, 37.91], [1.12, 12.82, 35.08], [3.13, 14.91, 35.09], [3.17, 14.91, 32.23], [1.09, 12.78, 32.19], [1.11, 8.59, 40.64], [3.12, 10.67, 41.0], [3.12, 10.73, 38.01], [1.1, 8.64, 37.91], [1.11, 8.63, 35.09], [3.12, 10.72, 35.09], [3.15, 10.66, 32.22], [1.15, 8.54, 32.21], [1.11, 4.41, 40.64], [3.12, 6.49, 41.0], [3.12, 6.54, 38.01], [1.1, 4.45, 37.91], [1.11, 4.45, 35.09], [3.12, 6.54, 35.13], [3.13, 6.47, 32.28], [1.12, 4.38, 32.17], [1.11, 0.23, 40.64], [3.12, 2.31, 41.0], [3.12, 2.36, 38.01], [1.1, 0.27, 37.91], [1.11, 0.27, 35.09], [3.12, 2.36, 35.14], [3.16, 2.33, 32.3], [1.12, 0.26, 32.17], [1.11, 16.96, 40.64], [3.12, 19.04, 41.0], [3.12, 19.09, 38.01], [1.1, 17.0, 37.91], [1.12, 17.0, 35.09], [3.12, 19.1, 35.13], [3.12, 19.11, 32.28], [1.16, 17.02, 32.19]], "relaxed_positions_A": [[0.01, 2.33, 7.0], [2.02, 1.17, 8.27], [2.01, 1.16, 11.07], [0.0, 2.32, 12.33], [2.01, 1.16, 15.46], [0.0, 2.32, 16.73], [0.0, 2.32, 19.52], [2.01, 1.16, 20.79], [0.0, 2.32, 23.92], [2.03, 1.2, 25.29], [1.17, 0.9, 28.07], [3.13, 2.41, 29.31], [2.02, 5.82, 7.0], [0.01, 4.66, 8.27], [0.0, 4.65, 11.07], [2.01, 5.81, 12.33], [0.0, 4.65, 15.46], [2.01, 5.81, 16.73], [2.01, 5.81, 19.52], [0.0, 4.65, 20.79], [2.01, 5.81, 23.92], [-0.01, 4.63, 25.28], [0.64, 4.49, 28.14], [2.66, 6.09, 29.33], [0.01, 9.3, 7.0], [2.02, 8.14, 8.27], [2.01, 8.13, 11.07], [0.0, 9.3, 12.33], [2.01, 8.13, 15.46], [0.0, 9.3, 16.73], [0.0, 9.3, 19.52], [2.01, 8.13, 20.79], [0.0, 9.3, 23.92], [2.0, 8.1, 25.18], [2.02, 8.25, 28.0], [3.99, 9.54, 29.25], [2.02, 12.79, 7.0], [0.01, 11.63, 8.27], [0.0, 11.62, 11.07], [2.01, 12.78, 12.33], [0.0, 11.62, 15.46], [2.01, 12.78, 16.73], [2.01, 12.78, 19.52], [0.0, 11.62, 20.79], [2.01, 12.78, 23.92], [0.01, 11.61, 25.1], [0.19, 11.7, 27.81], [2.22, 12.73, 29.16], [0.01, 16.28, 7.0], [2.02, 15.11, 8.27], [2.01, 15.11, 11.07], [0.0, 16.27, 12.33], [2.01, 15.11, 15.46], [0.0, 16.27, 16.73], [0.0, 16.27, 19.52], [2.01, 15.11, 20.79], [0.0, 16.27, 23.92], [2.01, 15.12, 25.12], [1.97, 15.01, 27.86], [3.96, 15.96, 29.29], [2.02, 19.76, 7.0], [0.01, 18.6, 8.27], [0.0, 18.59, 11.07], [2.01, 19.76, 12.33], [0.0, 18.59, 15.46], [2.01, 19.76, 16.73], [2.01, 19.76, 19.52], [0.0, 18.59, 20.79], [2.01, 19.76, 23.92], [0.02, 18.63, 25.18], [0.31, 18.35, 28.0], [2.36, 19.48, 29.33], [1.09, 12.74, 40.64], [3.1, 14.82, 41.0], [3.11, 14.87, 38.01], [1.09, 12.78, 37.91], [1.09, 12.79, 35.08], [3.11, 14.88, 35.1], [3.14, 14.91, 32.24], [1.08, 12.79, 32.18], [1.09, 8.56, 40.64], [3.1, 10.64, 41.0], [3.11, 10.69, 38.01], [1.09, 8.6, 37.91], [1.1, 8.6, 35.08], [3.11, 10.69, 35.09], [3.14, 10.66, 32.23], [1.12, 8.56, 32.17], [1.09, 4.37, 40.64], [3.1, 6.45, 41.0], [3.11, 6.51, 38.01], [1.09, 4.41, 37.91], [1.09, 4.42, 35.07], [3.11, 6.51, 35.12], [3.08, 6.48, 32.25], [1.06, 4.4, 32.12], [1.09, 0.19, 40.64], [3.1, 2.27, 41.0], [3.11, 2.32, 38.01], [1.09, 0.23, 37.91], [1.09, 0.24, 35.06], [3.1, 2.33, 35.12], [3.08, 2.33, 32.24], [1.05, 0.26, 32.11], [1.09, 16.92, 40.64], [3.1, 19.0, 41.0], [3.11, 19.06, 38.01], [1.09, 16.97, 37.91], [1.1, 16.97, 35.08], [3.11, 19.06, 35.12], [3.06, 19.1, 32.26], [1.11, 17.01, 32.17]], "largest_force_eV_per_A": 0.06}, "notes_on_the_results": {"warnings": ["The Fermi level has reached r²SCAN's own conduction band, whose carriers hold it back, so the barriers are less sure. The edges are read just behind the relaxed atoms."]}, "run_times": ["structure search with the learned potential PET-MAD and D3 (112 atoms): 130 s on 16 vCPUs (AMD EPYC).", "r²SCAN+rVV10 potentials and edges of a bulk crystal in our DFT code (8 atoms): 8 s on 16 vCPUs (Intel Xeon).", "HSE06 band edges of a bulk crystal in our DFT code (8 atoms): 14 s on 16 vCPUs (Intel Xeon).", "r²SCAN+rVV10 relaxation of a slab in our DFT code, 3 runs (40 to 112 atoms): 1,007 to 10,083 s each on 16 vCPUs (Intel Xeon).", "r²SCAN+rVV10 single point of a slab in our DFT code (112 atoms): 1,366 s on 60 vCPUs (Intel Xeon).", "r²SCAN+rVV10 relaxation of a slab in our DFT code (72 atoms): 63 s on 16 vCPUs (AMD EPYC).", "r²SCAN+rVV10 single point of a slab in our DFT code (72 atoms): 107 s on 16 vCPUs (AMD EPYC).", "r²SCAN+rVV10 single point of a slab in our DFT code (40 atoms): 300 s on 16 vCPUs (Intel Xeon)."]}